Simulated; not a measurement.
{"series": "Wet etching by HF with H₃O⁺, with 3 further water molecules: M–H with three M′H₃ groups", "what_changes": "the elements M and M′", "about": "These values are gathered from the members' own records, and the series may have further members that aren't given here. A pair of members is compared in the methods that have both. The methods disagree on it if two put it in opposite orders, each by more than any stated margin, and it's otherwise too close to tell if one is within that margin. Signs are counted likewise. A percentage is null where the mean size is within the margin. Agreement between methods doesn't show that they're right.", "quantities": [{"quantity": "the free-energy barrier at 25 °C, in kJ/mol, as the largest rise from the separate reactants, their complex or an intermediate", "methods_and_checks": ["Each cluster is a free molecule, whose name gives the bond that breaks after a dash, or as atoms 1 and 2 of its SMILES, and one step's rate isn't a film's etch rate. The functionals' values are def2-TZVPD single points by PySCF 2.15.1, in SMD water unless another continuum is named, on B3LYP-D4's structures, which a learned potential proposed, and with B3LYP-D4's vibrations. Any CCSD(T) is Psi4 1.11's DLPNO, with MP2's correction to the basis limit and ωB97M-V's solvation. The separate reactants are the cluster alone, and the etchant with its waters, each at 1 mol/L but for water, which is pure. Every method's barrier is along the path whose top is the lowest found by ωB97M-V, though it may start from a minimum beside that path, and every method's highest free energy is on that same path, which needn't be the lowest by the other methods. These calculations missed their check against measurements. ωB97M-V's barriers are 13 kJ/mol (17%) off on average for molecules in water, and order 49 of 53 clearly different pairs rightly, but its differences are about as far off as the measured ones are large. Against films' etch rates it's 27 kJ/mol (30%) off for Si, Ge and their compounds, and 44 (54%) too low for metals' oxides. It orders only 24 of 35 clear pairs of films rightly, and wrongly makes nitride faster than silica in dilute HF, and Ge slower than Si in H₂O₂.", "The etchant's parts start together, and the cost of bringing them together from a dilute bath is left out."], "members": [{"member": "Si(SiH₃)₃–H", "note": "Direct. Its zero leaves out the coming together of HF and H₃O⁺ from a dilute bath, whose free energy is +21 kJ/mol by ωB97M-V at 1 mol/L, from three waters round each.", "ωB97M-V": 113.8, "PBE0-D3(BJ)": 113.5, "r²SCAN-D4": 105.1, "LC-ωPBE-D3(BJ)": 117.4, "ωB97M-V in C-PCM": 129.3}, {"member": "Si(GeH₃)₃–H", "note": "Direct. Its zero leaves out the coming together of HF and H₃O⁺ from a dilute bath, whose free energy is +21 kJ/mol by ωB97M-V at 1 mol/L, from three waters round each.", "ωB97M-V": 108.8, "PBE0-D3(BJ)": 108.6, "r²SCAN-D4": 99.2, "LC-ωPBE-D3(BJ)": 111.8, "ωB97M-V in C-PCM": 128.2}, {"member": "Ge(SiH₃)₃–H", "note": "Direct. Its zero leaves out the coming together of HF and H₃O⁺ from a dilute bath, whose free energy is +21 kJ/mol by ωB97M-V at 1 mol/L, from three waters round each.", "ωB97M-V": 141.3, "PBE0-D3(BJ)": 141.4, "r²SCAN-D4": 130.8, "LC-ωPBE-D3(BJ)": 147.0, "ωB97M-V in C-PCM": 149.0}, {"member": "Ge(GeH₃)₃–H", "note": "Direct. Its zero leaves out the coming together of HF and H₃O⁺ from a dilute bath, whose free energy is +21 kJ/mol by ωB97M-V at 1 mol/L, from three waters round each.", "ωB97M-V": 130.0, "PBE0-D3(BJ)": 131.7, "r²SCAN-D4": 124.2, "LC-ωPBE-D3(BJ)": 136.2, "ωB97M-V in C-PCM": 143.6}], "agreement": {"margin": 4.0, "all methods": {"on_each_member's_sign": {"agree": 4, "disagree": 0}, "on_each_pair's_order": {"agree": 5, "disagree": 0, "too_close_to_tell": 1}}, "PBE0-D3(BJ) against ωB97M-V": {"on_each_member's_sign": {"agree": 4, "disagree": 0}, "on_each_pair's_order": {"agree": 6, "disagree": 0}, "mean_difference": 0.325, "mean_absolute_difference_as_percent_of_the_mean_size": 0.5, "mean_absolute_difference_in_changes_between_members_as_percent_of_their_mean_size": 5.5}, "r²SCAN-D4 against ωB97M-V": {"on_each_member's_sign": {"agree": 4, "disagree": 0}, "on_each_pair's_order": {"agree": 6, "disagree": 0}, "mean_difference": -8.65, "mean_absolute_difference_as_percent_of_the_mean_size": 7.0, "mean_absolute_difference_in_changes_between_members_as_percent_of_their_mean_size": 13.2}, "LC-ωPBE-D3(BJ) against ωB97M-V": {"on_each_member's_sign": {"agree": 4, "disagree": 0}, "on_each_pair's_order": {"agree": 6, "disagree": 0}, "mean_difference": 4.62, "mean_absolute_difference_as_percent_of_the_mean_size": 3.7, "mean_absolute_difference_in_changes_between_members_as_percent_of_their_mean_size": 10.3}, "ωB97M-V in C-PCM against ωB97M-V": {"on_each_member's_sign": {"agree": 4, "disagree": 0}, "on_each_pair's_order": {"agree": 5, "disagree": 0, "too_close_to_tell": 1}, "mean_difference": 14.0, "mean_absolute_difference_as_percent_of_the_mean_size": 11.4, "mean_absolute_difference_in_changes_between_members_as_percent_of_their_mean_size": 32.5}}}, {"quantity": "the path's highest free energy above the separate reactants at 25 °C, in kJ/mol", "methods_and_checks": ["Each cluster is a free molecule, whose name gives the bond that breaks after a dash, or as atoms 1 and 2 of its SMILES, and one step's rate isn't a film's etch rate. The functionals' values are def2-TZVPD single points by PySCF 2.15.1, in SMD water unless another continuum is named, on B3LYP-D4's structures, which a learned potential proposed, and with B3LYP-D4's vibrations. Any CCSD(T) is Psi4 1.11's DLPNO, with MP2's correction to the basis limit and ωB97M-V's solvation. The separate reactants are the cluster alone, and the etchant with its waters, each at 1 mol/L but for water, which is pure. Every method's barrier is along the path whose top is the lowest found by ωB97M-V, though it may start from a minimum beside that path, and every method's highest free energy is on that same path, which needn't be the lowest by the other methods. These calculations missed their check against measurements. ωB97M-V's barriers are 13 kJ/mol (17%) off on average for molecules in water, and order 49 of 53 clearly different pairs rightly, but its differences are about as far off as the measured ones are large. Against films' etch rates it's 27 kJ/mol (30%) off for Si, Ge and their compounds, and 44 (54%) too low for metals' oxides. It orders only 24 of 35 clear pairs of films rightly, and wrongly makes nitride faster than silica in dilute HF, and Ge slower than Si in H₂O₂.", "The etchant's parts start together, and the cost of bringing them together from a dilute bath is left out."], "members": [{"member": "Si(SiH₃)₃–H", "ωB97M-V": 113.8, "PBE0-D3(BJ)": 113.5, "r²SCAN-D4": 105.1, "LC-ωPBE-D3(BJ)": 117.4, "ωB97M-V in C-PCM": 129.3}, {"member": "Si(GeH₃)₃–H", "ωB97M-V": 108.8, "PBE0-D3(BJ)": 108.6, "r²SCAN-D4": 99.2, "LC-ωPBE-D3(BJ)": 111.8, "ωB97M-V in C-PCM": 128.2}, {"member": "Ge(SiH₃)₃–H", "ωB97M-V": 141.3, "PBE0-D3(BJ)": 141.4, "r²SCAN-D4": 130.8, "LC-ωPBE-D3(BJ)": 147.0, "ωB97M-V in C-PCM": 149.0}, {"member": "Ge(GeH₃)₃–H", "ωB97M-V": 130.0, "PBE0-D3(BJ)": 131.7, "r²SCAN-D4": 124.2, "LC-ωPBE-D3(BJ)": 136.2, "ωB97M-V in C-PCM": 143.6}], "agreement": {"margin": 4.0, "all methods": {"on_each_member's_sign": {"agree": 4, "disagree": 0}, "on_each_pair's_order": {"agree": 5, "disagree": 0, "too_close_to_tell": 1}}, "PBE0-D3(BJ) against ωB97M-V": {"on_each_member's_sign": {"agree": 4, "disagree": 0}, "on_each_pair's_order": {"agree": 6, "disagree": 0}, "mean_difference": 0.325, "mean_absolute_difference_as_percent_of_the_mean_size": 0.5, "mean_absolute_difference_in_changes_between_members_as_percent_of_their_mean_size": 5.5}, "r²SCAN-D4 against ωB97M-V": {"on_each_member's_sign": {"agree": 4, "disagree": 0}, "on_each_pair's_order": {"agree": 6, "disagree": 0}, "mean_difference": -8.65, "mean_absolute_difference_as_percent_of_the_mean_size": 7.0, "mean_absolute_difference_in_changes_between_members_as_percent_of_their_mean_size": 13.2}, "LC-ωPBE-D3(BJ) against ωB97M-V": {"on_each_member's_sign": {"agree": 4, "disagree": 0}, "on_each_pair's_order": {"agree": 6, "disagree": 0}, "mean_difference": 4.62, "mean_absolute_difference_as_percent_of_the_mean_size": 3.7, "mean_absolute_difference_in_changes_between_members_as_percent_of_their_mean_size": 10.3}, "ωB97M-V in C-PCM against ωB97M-V": {"on_each_member's_sign": {"agree": 4, "disagree": 0}, "on_each_pair's_order": {"agree": 5, "disagree": 0, "too_close_to_tell": 1}, "mean_difference": 14.0, "mean_absolute_difference_as_percent_of_the_mean_size": 11.4, "mean_absolute_difference_in_changes_between_members_as_percent_of_their_mean_size": 32.5}}}]}